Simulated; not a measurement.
{"series": "Core-level shifts of the host's atoms around a guest on a site of Ga next to Zn on a site of Ga in crystalline InGaZnO₄, with Ga and Zn ordered in rows", "what_changes": "the guest and the charge, and with them at times the shape or the kind of site", "about": "These values are gathered from the members' own records, and the series may have further members that aren't given here. A pair of members is compared in the methods that have both. The methods disagree on it if two put it in opposite orders, each by more than any stated margin, and it's otherwise too close to tell if one is within that margin. Signs are counted likewise. A percentage is null where the mean size is within the margin. Agreement between methods doesn't show that they're right.", "quantities": [{"quantity": "the Zn 2p shift of the defect's own Zn, or else of the one whose bonds it changes most, or if our count of bonds finds none, of the one within 5.5 Å that has the largest initial-state shift, against its own site in the perfect crystal (or, if it's on none, the mean of the sites), in eV", "methods_and_checks": ["Each is a ΔSCF shift in VASP, with a whole core hole, on r²SCAN's structure in a cell of 168 sites, and is positive for a higher binding energy. A small v is a vacancy. This method missed its lab check: r²SCAN's shifts of hosts' atoms were a mean 56% off those measured for the same bonds at surfaces, at interfaces and in films, mostly too large at charged defects and too small at neutral ones, and its shifts of guests were 89% off. That of Si–H in silicon had the wrong sign, and no metal's line was checked."], "members": [{"member": "Al_Ga–Zn_Ga(-1)", "note": "The Zn is part of the defect itself, on no site of Zn's own or sharing one, and has 5 O at 1.98 to 2.37 Å.", "r²SCAN": -0.52, "HSE06": -0.54, "PBEsol": -0.5}, {"member": "Si_Ga–Zn_Ga(0)", "note": "The Zn is part of the defect itself, on no site of Zn's own or sharing one, and has 5 O at 1.98 to 2.22 Å. Another Zn's initial-state shift in r²SCAN is the other way, +0.28 eV against this one's -0.08.", "r²SCAN": -0.03, "HSE06": -0.04, "PBEsol": -0.05}, {"member": "Sn_Ga–Zn_Ga(0)", "note": "The Zn is part of the defect itself, on no site of Zn's own or sharing one, and has 5 O at 1.97 to 2.38 Å.", "r²SCAN": -0.05, "HSE06": -0.05, "PBEsol": -0.05}], "agreement": {"margin": 0.1, "all methods": {"on_each_member's_sign": {"agree": 1, "disagree": 0, "too_close_to_tell": 2}, "on_each_pair's_order": {"agree": 2, "disagree": 0, "too_close_to_tell": 1}}, "HSE06 against r²SCAN": {"on_each_member's_sign": {"agree": 1, "disagree": 0, "too_close_to_tell": 2}, "on_each_pair's_order": {"agree": 2, "disagree": 0, "too_close_to_tell": 1}, "mean_difference": -0.01, "mean_absolute_difference_as_percent_of_the_mean_size": 5.0, "mean_absolute_difference_in_changes_between_members_as_percent_of_their_mean_size": 4.1}, "PBEsol against r²SCAN": {"on_each_member's_sign": {"agree": 1, "disagree": 0, "too_close_to_tell": 2}, "on_each_pair's_order": {"agree": 2, "disagree": 0, "too_close_to_tell": 1}, "mean_difference": 0.0, "mean_absolute_difference_as_percent_of_the_mean_size": 6.7, "mean_absolute_difference_in_changes_between_members_as_percent_of_their_mean_size": 8.2}}}, {"quantity": "the O 1s shift of any O that is bonded to H, or else of the defect's own O, or else of the one whose bonds it changes most, or if our count of bonds finds none, of the one within 5.5 Å that has the largest initial-state shift, against its own site in the perfect crystal (or, if it's on none, the mean of the sites), in eV", "methods_and_checks": ["Each is a ΔSCF shift in VASP, with a whole core hole, on r²SCAN's structure in a cell of 168 sites, and is positive for a higher binding energy. A small v is a vacancy. This method missed its lab check: r²SCAN's shifts of hosts' atoms were a mean 56% off those measured for the same bonds at surfaces, at interfaces and in films, mostly too large at charged defects and too small at neutral ones, and its shifts of guests were 89% off. That of Si–H in silicon had the wrong sign, and no metal's line was checked."], "members": [{"member": "Al_Ga–Zn_Ga(-1)", "note": "The O is on or near a site of its own, 2.0 Å from the nearest part of the defect, and has 3 Zn at 1.94 to 1.98 Å and 1 Al at 1.95 Å.", "r²SCAN": -0.65, "HSE06": -0.68, "PBEsol": -0.6}, {"member": "Si_Ga–Zn_Ga(0)", "note": "The O is on or near a site of its own, 1.6 Å from the nearest part of the defect, and has 1 Si at 1.64 Å and 2 Zn at 2.03 to 2.13 Å.", "r²SCAN": 0.26, "HSE06": 0.25, "PBEsol": 0.2}, {"member": "Sn_Ga–Zn_Ga(0)", "note": "The O is on or near a site of its own, 2.0 Å from the nearest part of the defect, and has 3 Zn at 1.99 to 2.05 Å and 1 Sn at 2.07 Å. Another O's initial-state shift in r²SCAN is the other way, -0.39 eV against this one's +0.25.", "r²SCAN": 0.15, "HSE06": 0.15, "PBEsol": 0.13}], "agreement": {"margin": 0.1, "all methods": {"on_each_member's_sign": {"agree": 3, "disagree": 0}, "on_each_pair's_order": {"agree": 2, "disagree": 0, "too_close_to_tell": 1}}, "HSE06 against r²SCAN": {"on_each_member's_sign": {"agree": 3, "disagree": 0}, "on_each_pair's_order": {"agree": 2, "disagree": 0, "too_close_to_tell": 1}, "mean_difference": -0.0133, "mean_absolute_difference_as_percent_of_the_mean_size": 3.8, "mean_absolute_difference_in_changes_between_members_as_percent_of_their_mean_size": 3.3}, "PBEsol against r²SCAN": {"on_each_member's_sign": {"agree": 3, "disagree": 0}, "on_each_pair's_order": {"agree": 2, "disagree": 0, "too_close_to_tell": 1}, "mean_difference": -0.01, "mean_absolute_difference_as_percent_of_the_mean_size": 12.3, "mean_absolute_difference_in_changes_between_members_as_percent_of_their_mean_size": 12.1}}}]}